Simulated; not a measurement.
{"formula": "Ra3Ta2O8", "space_group": "R-3m", "property": "effective masses", "method": {"name": "r²SCAN without spin–orbit coupling or phonons, as the bare bands' conductivity masses, averaged over each edge's carriers at 300 K", "program": "The DFT code and BoltzTraP2 26.3.1"}, "notes": ["A carrier's mass is the harmonic mean over directions.", "The distance to the next band is the least at one k-point, among the states within 0.1 eV of the edge.", "Coordinates of k are in the reciprocal axes of the conventional cell.", "The remaining notes are on the crystal's structure and ground state.", "Nearly all the compounds of Ra from which the hull is built are copies of like elements' compounds, so a missing competing phase is likelier than usual.", "In a wide-gap oxide of Ti, V, Nb, Ta, Mo or W, the gap in r²SCAN is typically 0 to 15% below the measured edge of absorption, by our tests."], "caution": "Some of these results are doubtful; see the notes after them.", "structure": {"cell": {"a": 6.17, "c": 21.941}, "sites": [["Ra", "3a", 0, 0, 0], ["Ra", "6c", 0, 0, 0.2007], ["Ta", "6c", 0, 0, 0.4062], ["O", "6c", 0, 0, 0.3223], ["O", "18h", 0.1637, 0.8363, 0.5656]], "relaxed_in": "r²SCAN", "starting_structure": "a guess, made by putting other elements into another crystal's structure, with its cell estimated from like compounds, by learned potentials and a fit to DFT's volumes"}, "values": {"electron_mass_mₑ": 0.39, "electron_masses_by_direction_mₑ": {"in the ab plane": 0.35, "along c": 0.49}, "electron_density_of_states_mass_mₑ": 0.38, "effective_density_of_conduction_states_at_300_K_per_cm3": 6e+18, "conduction_bottom_at": "Γ", "distance_to_the_next_conduction_band_eV": 1.09, "hole_mass_mₑ": 6.8, "hole_masses_by_direction_mₑ": {"in the ab plane": 11, "along c": 3.8}, "hole_density_of_states_mass_mₑ": 16, "effective_density_of_valence_states_at_300_K_per_cm3": 1.7e+21, "valence_top_at": "zone-boundary point k = (0, 0, 1.5)", "distance_to_the_next_valence_band_eV": 0.0}, "ground_state": {"method": "r²SCAN", "program": "dft", "energy_above_hull_meV_per_atom": 22, "magnetic_order": "none"}, "notes_on_the_results": {"notes": ["Two bands meet at the valence top, to within 5 meV."], "on_the_method": {"known_error": "We have no test on bands as narrow as its holes', whose masses depend strongly on the functional, and whose real carriers often hop as small polarons, while in our tests the electrons' masses of 12 semiconductors were 8% off HSE06's."}}, "run_times": {"this_property": ["r²SCAN single point with band energies, 2 runs (13 atoms, 50 k-points): 14 s (bands at 22 k-points) and 26 s (bands at 32 k-points) on 4 vCPUs (Intel Xeon).", "r²SCAN single point with band energies, 4 runs (13 atoms, 50 k-points): from 28 s (bands at 258 k-points) to 36 s (bands at 320 k-points) on 16 vCPUs (Intel Xeon), summing to 2.1 min.", "BoltzTraP2, band interpolation and Boltzmann transport (13 atoms, 10 bands, 484 irreducible k-points): 24 s on 4 vCPUs (AMD EPYC).", "Together these used 38 vCPU-minutes."]}}